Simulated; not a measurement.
{"series": "Wet etching by water, helped by ethylenediamine, with 3 further water molecules: Si–OH, with OH or OSiH₃ on the centre", "what_changes": "the number of OSiH₃ groups on the centre", "about": "These values are gathered from the members' own records, and the series may have further members that aren't given here. A pair of members is compared in the methods that have both. The methods disagree on it if two put it in opposite orders, each by more than any stated margin, and it's otherwise too close to tell if one is within that margin. Signs are counted likewise. A percentage is null where the mean size is within the margin. Agreement between methods doesn't show that they're right.", "quantities": [{"quantity": "the free-energy barrier at 25 °C, in kJ/mol, as the largest rise from the separate reactants, their complex or an intermediate", "methods_and_checks": ["Each cluster is a free molecule, whose name gives the bond that breaks after a dash, or as atoms 1 and 2 of its SMILES, and one step's rate isn't a film's etch rate. The functionals' values are def2-TZVPD single points by PySCF 2.15.1, in SMD water unless another continuum is named, on B3LYP-D4's structures, which a learned potential proposed, and with B3LYP-D4's vibrations. Any CCSD(T) is Psi4 1.11's DLPNO, with MP2's correction to the basis limit and ωB97M-V's solvation. The separate reactants are the cluster alone, and the etchant with its waters, each at 1 mol/L but for water, which is pure. Every method's barrier is along the path whose top is the lowest found by ωB97M-V, though it may start from a minimum beside that path, and every method's highest free energy is on that same path, which needn't be the lowest by the other methods. These calculations missed their check against measurements. ωB97M-V's barriers are 13 kJ/mol (17%) off on average for molecules in water, and order 49 of 53 clearly different pairs rightly, but its differences are about as far off as the measured ones are large. Against films' etch rates it's 27 kJ/mol (30%) off for Si, Ge and their compounds, and 44 (54%) too low for metals' oxides. It orders only 24 of 35 clear pairs of films rightly, and wrongly makes nitride faster than silica in dilute HF, and Ge slower than Si in H₂O₂.", "Water's own path also runs in such a bath, so a barrier above water's doesn't mean that this etchant slows the step."], "members": [{"member": "Si(OH)₃–OH", "note": "Associative.", "ωB97M-V": 51.3, "PBE0-D3(BJ)": 55.9, "r²SCAN-D4": 50.4, "LC-ωPBE-D3(BJ)": 52.1, "ωB97M-V in C-PCM": 54.4}, {"member": "Si(OSiH₃)₃–OH", "note": "Associative.", "ωB97M-V": 52.1, "PBE0-D3(BJ)": 64.7, "r²SCAN-D4": 54.4, "LC-ωPBE-D3(BJ)": 59.8, "ωB97M-V in C-PCM": 47.6}], "agreement": {"margin": 4.0, "all methods": {"on_each_member's_sign": {"agree": 2, "disagree": 0}, "on_each_pair's_order": {"agree": 0, "disagree": 1}}, "PBE0-D3(BJ) against ωB97M-V": {"on_each_member's_sign": {"agree": 2, "disagree": 0}, "on_each_pair's_order": {"agree": 0, "disagree": 0, "too_close_to_tell": 1}, "mean_difference": 8.6, "mean_absolute_difference_as_percent_of_the_mean_size": 16.6, "mean_absolute_difference_in_changes_between_members_as_percent_of_their_mean_size": null}, "r²SCAN-D4 against ωB97M-V": {"on_each_member's_sign": {"agree": 2, "disagree": 0}, "on_each_pair's_order": {"agree": 0, "disagree": 0, "too_close_to_tell": 1}, "mean_difference": 0.7, "mean_absolute_difference_as_percent_of_the_mean_size": 3.1, "mean_absolute_difference_in_changes_between_members_as_percent_of_their_mean_size": null}, "LC-ωPBE-D3(BJ) against ωB97M-V": {"on_each_member's_sign": {"agree": 2, "disagree": 0}, "on_each_pair's_order": {"agree": 0, "disagree": 0, "too_close_to_tell": 1}, "mean_difference": 4.25, "mean_absolute_difference_as_percent_of_the_mean_size": 8.2, "mean_absolute_difference_in_changes_between_members_as_percent_of_their_mean_size": null}, "ωB97M-V in C-PCM against ωB97M-V": {"on_each_member's_sign": {"agree": 2, "disagree": 0}, "on_each_pair's_order": {"agree": 0, "disagree": 0, "too_close_to_tell": 1}, "mean_difference": -0.7, "mean_absolute_difference_as_percent_of_the_mean_size": 7.4, "mean_absolute_difference_in_changes_between_members_as_percent_of_their_mean_size": null}}}, {"quantity": "the path's highest free energy above the separate reactants at 25 °C, in kJ/mol", "methods_and_checks": ["Each cluster is a free molecule, whose name gives the bond that breaks after a dash, or as atoms 1 and 2 of its SMILES, and one step's rate isn't a film's etch rate. The functionals' values are def2-TZVPD single points by PySCF 2.15.1, in SMD water unless another continuum is named, on B3LYP-D4's structures, which a learned potential proposed, and with B3LYP-D4's vibrations. Any CCSD(T) is Psi4 1.11's DLPNO, with MP2's correction to the basis limit and ωB97M-V's solvation. The separate reactants are the cluster alone, and the etchant with its waters, each at 1 mol/L but for water, which is pure. Every method's barrier is along the path whose top is the lowest found by ωB97M-V, though it may start from a minimum beside that path, and every method's highest free energy is on that same path, which needn't be the lowest by the other methods. These calculations missed their check against measurements. ωB97M-V's barriers are 13 kJ/mol (17%) off on average for molecules in water, and order 49 of 53 clearly different pairs rightly, but its differences are about as far off as the measured ones are large. Against films' etch rates it's 27 kJ/mol (30%) off for Si, Ge and their compounds, and 44 (54%) too low for metals' oxides. It orders only 24 of 35 clear pairs of films rightly, and wrongly makes nitride faster than silica in dilute HF, and Ge slower than Si in H₂O₂.", "Water's own path also runs in such a bath, so a barrier above water's doesn't mean that this etchant slows the step."], "members": [{"member": "Si(OH)₃–OH", "ωB97M-V": 51.3, "PBE0-D3(BJ)": 50.4, "r²SCAN-D4": 41.4, "LC-ωPBE-D3(BJ)": 51.8, "ωB97M-V in C-PCM": 54.4}, {"member": "Si(OSiH₃)₃–OH", "ωB97M-V": 45.7, "PBE0-D3(BJ)": 50.6, "r²SCAN-D4": 41.5, "ωB97M-V in C-PCM": 44.5}]}]}